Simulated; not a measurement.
{"formula": "Ba4Rh3O10", "space_group": "P2_1/c", "property": "orbital make-up of the electronic states", "method": {"name": "r²SCAN, with Löwdin's projections of the states", "program": "our DFT code", "known_error": "In our tests on 61 crystals, our DFT code and VASP agreed within 0.05 eV on a centre and 1 point on a share nine times in ten, but another choice of orbitals often changes a share by 10 to 60% of itself, and typically moves a centre by 0.1 eV, or by 0.3 for an early metal's d and 0.7 for a metal's p."}, "notes": ["Our DFT code projects the states on free atoms' orbitals, made orthogonal by Löwdin's method, and our own script averages over energy, so counts and shares are approximate.", "A shell's centre is the mean energy of the middle 80% of its filled states, over all its element's atoms, and its marks are the means around their 10% and 90% points. Its count includes its share of the bonds, so a formally empty shell has one too.", "What a shell has below the lowest energy that is counted, as in the 2s bands of N, O and F, is left out, so its count can be short.", "Energies are from the Fermi level, and states are counted down to −12 eV, or −17 for Ba 5p. A shell may have gaps between its marks, so its centre is a mean and needn't be a level. Weight in a distant band can pull a mark far out, and the centre too.", "Densities of states are of both spins, and are converged to about 5%, except beside narrow peaks and in dips. Those at the Fermi level are averaged over about 0.1 eV, so beside a steep edge they take in its tail.", "The rest of the states lies in shells that aren't named, such as most elements' outer s, or in no orbital, as between the atoms. Most metals' empty p shells aren't projected on, so their neighbours' counts and shares take in part of that weight.", "The empty d shell of Ba is projected on for the shares, and not for the counts.", "The d shell of Ba is wide enough to take in part of the neighbours' states, so its weight at the Fermi level can be too high.", "These states are calculated without spin–orbit coupling, which would split Ba 5p.", "The remaining notes are on the crystal's structure and ground state.", "Without a U, r²SCAN can turn an insulating oxide or halide with moments into a metal.", "r²SCAN can give a metal moments that are too large, or that the real one lacks, and can choose the wrong order."], "caution": "The crystal's structure or ground state is in some doubt; see the notes after the results.", "values": {"filled_shells": {"Ba 5p": {"electrons_per_atom": 5.9, "centre_eV": -11.79, "lower_mark_eV": -12.1, "upper_mark_eV": -10.6}, "Rh 4d": {"electrons_per_atom": 7.0, "centre_eV": -3.64, "lower_mark_eV": -6.3, "upper_mark_eV": -0.5}, "O 2p": {"electrons_per_atom": 5.0, "centre_eV": -3.34, "lower_mark_eV": -5.9, "upper_mark_eV": -1.1}}, "states_at_the_fermi_level_per_eV_per_atom": 0.26, "mean_states_per_eV_per_atom_in_ranges_from_the_fermi_level": {"−1.5 to 0 eV": 0.57, "−0.3 to 0 eV": 0.39, "0 to 0.3 eV": 0.3, "0 to 1.5 eV": 0.12}, "shares_at_the_fermi_level_percent": {"Rh 4d": 51, "O 2p": 43, "Ba 5d": 3, "the rest": 3}, "states_at_the_fermi_level_per_eV_per_atom_of_its_element": {"Ba 5d": 0.037, "Rh 4d": 0.74, "O 2p": 0.19}}, "structure": {"cell": {"a": 7.256, "b": 13.183, "c": 5.74, "beta": 112.28}, "sites": [["Ba", "4e", 0.0713, 0.1392, 0.5246], ["Ba", "4e", 0.4763, 0.1052, 0.2296], ["Rh", "2a", 0, 0, 0], ["Rh", "4e", 0.2544, 0.6518, 0.6458], ["O", "4e", 0.0624, 0.1505, 0.0088], ["O", "4e", 0.2169, 0.5441, 0.3795], ["O", "4e", 0.2114, 0.5301, 0.8349], ["O", "4e", 0.2552, 0.7285, 0.9499], ["O", "4e", 0.4599, 0.1408, 0.7179]], "relaxed_in": "r²SCAN", "starting_structure": "a guess, made by putting other elements into another crystal's structure, and relaxing or resizing it with learned potentials"}, "ground_state": {"method": "r²SCAN", "program": "our DFT code", "energy_above_hull_meV_per_atom": 0, "magnetic_order": "ferromagnetic", "kind_of_order_is_decided_in_this_method": false}, "notes_on_the_results": {"notes": ["Within 1.5 eV of the Fermi level the density of states, per eV and atom and averaged over about 0.1 eV, is highest (0.91) at −0.80 eV. It stays above half of that from −1.38 to −0.23 eV. Unaveraged, it is under 0.002, as in a gap or a very light band, from about +0.68 to +1.48 eV.", "The remaining notes are on the crystal's structure and ground state.", "The magnetic order is undecided, since the lowest states are too close to rank with confidence.", "The ground state leaves out spin–orbit coupling, which is strong on Rh, and can change or remove the moments, and with them the order and any gap."]}, "run_times": {"this_property": ["Our DFT code, r²SCAN single point with density of states, 2 runs (34 atoms, 126 k-points, 650-point k-mesh for the density of states, spin-polarised): 8.2 min each on 16 vCPUs (AMD EPYC).", "Of these, the runs added for the analysis of the shells (methods run: r²SCAN) used 2.2 vCPU-hours.", "Of these, the runs added for the analysis of the Fermi level (methods run: r²SCAN) used 2.2 vCPU-hours.", "A calculation may also rest on runs that weren't added for it."]}}